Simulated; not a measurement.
{"formula": "Ba3As2S8", "space_group": "P2_1/c", "property": "Bader charges", "method": {"name": "r²SCAN+rVV10, with Bader's analysis of the density", "program": "our DFT code", "known_error": "In our tests on over 100 crystals, our DFT code's and VASP's mean charges of an element differed by 0.01 e in the median, and by about 0.3 e at most, in perchlorates, where our DFT code's match a calculation with all the electrons."}, "notes": ["Sites are numbered by element in the order of the structure's list, and are given only where an element's atoms differ by 0.05 e or more.", "A Bader charge is not an oxidation state: in a salt it's usually smaller, and in an alloy it also counts how the atoms share the space.", "Our own script averages the atoms' charges, and gives any maximum of the density on a bond between two like atoms of a non-metal or metalloid to those atoms.", "The remaining notes are on the crystal's structure and ground state.", "The gap in r²SCAN+rVV10 is typically 20 to 30% too narrow, by our tests."], "caution": "The crystal's structure or ground state is in some doubt; see the notes after the results.", "structure": {"cell": {"a": 17.508, "b": 6.679, "c": 11.896, "beta": 90.21}, "sites": [["Ba", "4e", 0.0731, 0.0171, 0.3288], ["Ba", "4e", 0.2467, 0.5621, 0.4727], ["Ba", "4e", 0.4259, 0.5126, 0.1519], ["As", "4e", 0.1412, 0.5138, 0.1673], ["As", "4e", 0.3581, 0.046, 0.3315], ["S", "4e", 0.0821, 0.5113, 0.3279], ["S", "4e", 0.0815, 0.733, 0.0651], ["S", "4e", 0.1206, 0.2242, 0.0932], ["S", "4e", 0.2457, 0.0811, 0.4039], ["S", "4e", 0.2539, 0.6317, 0.1998], ["S", "4e", 0.3764, 0.0495, 0.1518], ["S", "4e", 0.4091, 0.7287, 0.8961], ["S", "4e", 0.4268, 0.2119, 0.8988]], "relaxed_in": "r²SCAN+rVV10", "starting_structure": "a guess, made by putting other elements into another crystal's structure, and relaxing or resizing it with learned potentials"}, "values": {"mean_charges_e": {"Ba": 1.54, "As": 1.18, "S": -0.87}, "charges_of_unlike_sites_e": {"S1": -0.9, "S2": -0.88, "S3": -0.83, "S4": -0.88, "S5": -0.88, "S6": -0.84, "S7": -0.9, "S8": -0.87}, "mean_basin_volumes_Å3": {"Ba": 26.8, "As": 13.8, "S": 29.9}}, "ground_state": {"method": "r²SCAN+rVV10", "program": "our DFT code", "energy_above_hull_meV_per_atom": 0, "magnetic_order": "none"}, "notes_on_the_results": {"notes": ["The remaining notes are on the crystal's structure and ground state.", "Learned potentials relaxed some other structures of this formula and put them higher, and DFT didn't calculate them, so one may still be lower."]}, "run_times": {"this_property": ["Our DFT code, r²SCAN+rVV10 single point with Bader charges (52 atoms, 36 k-points): 59 s on 16 vCPUs (AMD EPYC)."]}}